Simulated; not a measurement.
{"formula": "BaNi2S4", "space_group": "P2_1/m", "property": "lattice thermal conductivity", "of": {"temperature_K": 300}, "method": {"name": "the phonons' Boltzmann equation with three-phonon, four-phonon and isotope scattering, and wave-like tunnelling between branches, on forces from r²SCAN", "program": "The DFT code, phono3py 4.13 and FourPhonon 1.3, with our own scripts for the force constants", "known_error": "In our test of r²SCAN near 300 K on 44 crystals that are bonded in three dimensions, it lay typically 13% above single crystals' measured values and 50% above polycrystals', and one in ten was off by a factor of 2."}, "notes": ["The crystal is taken as perfectly ordered, and any mixing of its elements on one kind of site, as in a solid solution, would usually lower the conductivity, and greatly if their masses differ widely.", "The conductivity is a mean over directions, for the perfect lattice as it is at 0 K, whether or not that survives to this temperature.", "The force constants were fitted to the forces in 100 randomly displaced supercells, with Born charges found by perturbation theory with r²SCAN.", "The strongest bonds set the cubic forces' share, which says little of a loosely held atom.", "The carriers' medians are weighted by the heat that each mode carries, and that of the free path needn't be the product of the other two. These medians follow whichever modes still carry the heat, so more scattering can raise them.", "The carriers' speed along a direction is only its part that way, and the figures that name no direction are of the mean.", "Branches are counted from the lowest at each wavevector.", "The phonons' mesh has 567 wavevectors, and a listed mode's share of the heat is that of all its equivalent wavevectors together. The modes nearest Γ also stand for the longer waves that the mesh misses, so their shares, and those of the lowest frequencies, depend on the mesh.", "Tunnelling between branches is in the conductivity, and is left out of the shares of the heat and of the medians.", "An element's sites are numbered in the order in which the structure lists them.", "Wavevectors q are in the reciprocal axes of the conventional cell."], "values": {"conductivity_W_per_m_K": 4.9, "conductivity_by_axis_W_per_m_K": {"a": 5.2, "b": 6.5, "c": 3.3}, "principal_conductivities_W_per_m_K": [3.2, 5.2, 6.5], "isotopically_pure_conductivity_W_per_m_K": 5.0, "conductivity_in_100_nm_grains_W_per_m_K": 3.3, "conductivity_by_axis_within_one_100_nm_grain_W_per_m_K": {"a": 3.4, "b": 4.6, "c": 1.9}, "frequency_below_which_heat_is_carried_in_100_nm_grains_cm-1": {"50%": 61, "90%": 204}, "percent_of_heat_by_the_lowest_three_branches_in_100_nm_grains": 54, "lattice_thermal_diffusivity_mm2_per_s": 2.7, "isochoric_heat_capacity_MJ_per_m3_K": 1.81, "heat_carriers": {"median_free_path_nm": 42, "median_speed_km_per_s": 2.2, "median_lifetime_ps": 17, "percent_of_heat_capacity_that_carries_half_the_heat": 1.3}, "heat_carriers_along_the_best_direction": {"median_speed_km_per_s": 1.6, "median_lifetime_ps": 12, "percent_of_heat_capacity_that_carries_half_the_heat": 1.7}, "heat_carriers_along_the_worst_direction": {"median_speed_km_per_s": 1.8, "median_lifetime_ps": 24, "percent_of_heat_capacity_that_carries_half_the_heat": 0.31}, "frequency_below_which_heat_is_carried_cm-1": {"50%": 47, "90%": 162}, "percent_of_heat_by_frequency_cm-1": {"0 to 25": 18, "25 to 50": 35, "50 to 75": 19, "75 to 100": 7, "100 to 125": 5, "125 to 150": 4, "150 to 175": 4, "175 to 200": 2, "200 to 225": 2, "225 to 250": 1, "over 250": 4}, "percent_of_heat_by_branch": {"1": 25, "2": 23, "3": 20, "4": 3, "5": 2, "6": 2, "7 to 42": 25}, "modes_that_carry_the_most_heat": [{"branch": 3, "at": "q = (1/9, 1/9, 0)", "equivalent_wavevectors": 4, "frequency_cm-1": 39, "speed_km_per_s": 4.7, "lifetime_ps": 32, "percent_of_heat": 2.3}, {"branch": 1, "at": "q = (1/9, 0, 0)", "equivalent_wavevectors": 2, "frequency_cm-1": 15, "speed_km_per_s": 2.6, "lifetime_ps": 160, "percent_of_heat": 1.9}, {"branch": 3, "at": "q = (0, 1/9, 0)", "equivalent_wavevectors": 2, "frequency_cm-1": 30, "speed_km_per_s": 5.0, "lifetime_ps": 43, "percent_of_heat": 1.9}, {"branch": 2, "at": "q = (0, 0, 1/7)", "equivalent_wavevectors": 2, "frequency_cm-1": 17, "speed_km_per_s": 2.8, "lifetime_ps": 110, "percent_of_heat": 1.9}, {"branch": 2, "at": "q = (0, 1/9, 0)", "equivalent_wavevectors": 2, "frequency_cm-1": 17, "speed_km_per_s": 2.9, "lifetime_ps": 130, "percent_of_heat": 1.9}, {"branch": 2, "at": "q = (1/9, 0, 0)", "equivalent_wavevectors": 2, "frequency_cm-1": 16, "speed_km_per_s": 2.7, "lifetime_ps": 140, "percent_of_heat": 1.8}, {"branch": 3, "at": "q = (0, 0, 1/7)", "equivalent_wavevectors": 2, "frequency_cm-1": 27, "speed_km_per_s": 3.7, "lifetime_ps": 60, "percent_of_heat": 1.8}, {"branch": 2, "at": "q = (0, 1/9, 1/7)", "equivalent_wavevectors": 4, "frequency_cm-1": 25, "speed_km_per_s": 2.7, "lifetime_ps": 68, "percent_of_heat": 1.6}], "heat_capacity_weighted_anharmonic_linewidth_percent_of_frequency": 1.1, "cubic_forces_at_classical_thermal_displacements_percent_of_harmonic": 17, "four_phonon_percent_of_heat_carrying_phonons_scattering": 5, "tunnelling_percent_of_conductivity": 3}, "structure": {"cell": {"a": 6.495, "b": 6.515, "c": 7.145, "beta": 109.43}, "sites": [["Ba", "2e", 0.2825, 0.25, 0.4927], ["Ni", "2a", 0, 0, 0], ["Ni", "2e", 0.5125, 0.25, 0.0079], ["S", "2e", 0.0254, 0.25, 0.8004], ["S", "2e", 0.7909, 0.25, 0.5134], ["S", "4f", 0.3595, 0.0034, 0.1237]], "relaxed_in": "r²SCAN", "starting_structure": "a guess, made by putting other elements into another crystal's structure, and relaxing or resizing it with learned potentials"}, "ground_state": {"method": "r²SCAN", "program": "dft", "energy_above_hull_meV_per_atom": 33, "magnetic_order": "none"}, "notes_on_the_results": {"notes": ["The direction of the lowest principal value lies 4° from the normal to a and b.", "The conductivity would be 6% higher without four-phonon scattering, and 1% lower in the relaxation-time approximation.", "Our own correction for the longest sound waves, which phono3py's mesh samples poorly, gives 12% of the conductivity.", "The grains' walls are taken to scatter every phonon. The conductivity in grains includes 0.14 W/(m K) of tunnelling, which was calculated again with the walls' scattering added to the modes' widths. The values by axis within one grain include tunnelling.", "By the fitted force constants, the lowest optical mode at Γ is 66 cm⁻¹, moving the atoms mostly along b, with 53% of its kinetic energy on Ba, 27% on Ni (15% on Ni1 and 12% on Ni2) and 19% on S (12% on S3); and the lowest mode of the waves that double the cell, at q = (1/2, 0, 1/2), is 38 cm⁻¹, with 40% of its kinetic energy on S (21% on S3), 38% on Ba and 21% on Ni (21% on Ni1). Under 40 cm⁻¹ the fit can be off by tens of cm⁻¹, and can hide a weak instability. A mode can be low because its atoms are heavy, so these shares needn't show which atom is held most loosely.", "A separate calculation of its harmonic spectrum, by frozen waves, found no imaginary mode at its own wavevectors.", "The remaining notes are on the crystal's structure and ground state.", "At its size, the gap in r²SCAN is typically 20 to 40% too narrow, by our tests, and can be under half the real one."]}, "run_times": {"this_property": ["Drawing of randomly displaced supercells: 2 s on 4 vCPUs (Intel Xeon).", "r²SCAN single point, 94 runs: from 6 s (42 atoms, 2×2×2 k-mesh) to 60 s (70 atoms, 2×2×2 k-mesh) on 16 vCPUs, summing to 22 min.", "r²SCAN single point, 10 runs: from 13 s (42 atoms, 6 k-points) to 24 s (56 atoms, 4 k-points) on 4 vCPUs, summing to 3.2 min.", "r²SCAN DFPT permittivity and Born charges with their ground state (14 atoms, 80 k-points, further k-points of its own for the field's response): 38 s on 16 vCPUs (AMD EPYC).", "phono3py and FourPhonon, phonon Boltzmann transport with three-phonon scattering and randomly sampled four-phonon processes, after a fit of force constants to given forces (14 atoms, 567 three-phonon q-points): 5.8 min on 16 vCPUs (Intel Xeon).", "Together these used 7.7 vCPU-hours."]}}